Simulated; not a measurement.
{"reaction": "RuF5 + Al(N(CH3)2)3 → Ru(N(CH3)2)F4 + Al(N(CH3)2)2F", "what": "Exchange of ligands in the gas: F on Ru changes places with N(CH3)2 on the Al of Al(N(CH3)2)3.", "about": "One reaction of two uncharged molecules in the gas. The first is a precursor for atomic layer or chemical vapour deposition, a fragment of one or the product of its earlier exchanges, and the other a co-reactant, etchant, by-product or radical that it may meet. Such reactions run where doses overlap, and are only analogues of those on a surface. The reaction was listed by rule, so the same pair may react faster in another way, and its molecules may never have been made. Each is taken as a monomer, though some, such as BH3 and many of Al's, dimerise. Formulas show which atoms are joined, and no multiple bonds.", "method": {"program": "PySCF 2.15.1, in Gaussian basis sets with density fitting. Elements beyond Kr have scalar-relativistic core potentials, and lighter ones no relativity.", "search": "The learned potential OrbMol-v2 searched each molecule's shapes, conformers and spins. It sought the path from random guesses with the bonds half made, and by drawing the free molecules together, and followed each saddle down on both sides. Isomers of one complex are taken to interconvert freely.", "structures": "The lowest few forms of each molecule and the lowest path's saddles were relaxed in ωB97X-D3(BJ), in def2-TZVP with def2-SVP on C and H. So were that path's intermediates, and the reactants' complex and the deepest one where the potential binds them by over 34 kJ/mol, in one whole spin. That functional also gave the harmonic vibrations (by finite differences), the dipoles, the Mayer bond orders and the Hirshfeld charges, whose free atoms are spherical, spin-restricted Hartree–Fock ones.", "energies": "Single points on those structures in def2-TZVPD, with no counterpoise correction. ωB97M-V is the main method, and each molecule has the spin that is lowest in it. Open shells are unrestricted, and so is a singlet saddle, pair's complex or molecule with a partly filled d shell, where ωB97X-D3(BJ) finds that lower. Those states were tested for stability only in that functional, from which the others start. The d⁰ molecules of Cr, Ru and Os were tested too, unless a doubt says otherwise, but are taken as open shells only where all four functionals prefer that by 8 kJ/mol or more, since exact exchange favours it. Other singlet molecules are restricted and untested. r²SCAN has no exact exchange, and usually puts barriers too low. Spin–orbit coupling is left out, but for the levels of free O, OH and halogen atoms, which are from separate first-order PBE0 runs in our DFT code.", "thermal_terms": "Ideal gases at 1 bar, of rigid rotors with unscaled harmonic vibrations, each in one conformer. The entropy of modes under about 100 cm⁻¹ is damped by Grimme's formula. All the methods share these terms.", "rates": "Transition-state theory from the free reactants over each saddle, with Eckart's tunnelling. That is in series with their meeting, as hard spheres 5 Å across, and with the products' parting, by detailed balance with such a meeting (or for a single product, with its falling apart at kT/h). They're forward rates, in the limit of high pressure, with any complex in a steady state. An error of 10 kJ/mol changes one eightfold at 300 °C. The shared entropies' error can be tenfold too, and isn't in the spread."}, "known_errors": ["Against measurements on small molecules, ωB97M-V missed three of our five marks. Its reaction enthalpies are off by 7 kJ/mol on average (8%) in 27 cases with no transition metal, which passed, and by 20 (24%) in 14 with one, which missed. Its 16 rates of abstraction are off threefold on average, which passed. Its 12 other rates are off twentyfold, and their changes between like cases by 106%, which missed. The worst are its only two of transition metals: Ti(NMe2)4 with NH3 is ten million times too slow, for no known reason, and Fe(CO)4 with H2, which changes spin, 20,000 times too fast. Its 20 activation energies are off by 7 kJ/mol (42%), which missed. In that order CCSD(T), which lacks that Ti case, is off by 6%, 16%, elevenfold, eightfold and 21%. Four more cases have no calculated rate. Nearly all the rates are of silanes and germanes, and none is of Mo, W, Ru, Rh or Ir, nor of an exchange between centres, a silylation, an addition to an oxo or a transfer of O.", "In 47 random cases with a rate, most of them small, a separate search from other random starts gave one over ten times higher in 1 (2%), by 300,000 times, and over ten times lower in 2.", "DFT refines only the potential's lowest saddle for a stage, unless that fails. "], "molecules": {"RuF5": {"spin": "quartet", "reacting_bonds": ["Ru–F 1.83 Å, order 0.89"], "charges_e": ["Ru +1.02"], "dipole_D": 0.68, "symmetry_number": 4}, "Al(N(CH3)2)3": {"spin": "singlet", "reacting_bonds": ["Al–N 1.78 Å, order 1.11"], "charges_e": ["Al +0.58"], "dipole_D": 0.0, "symmetry_number": 6}, "Ru(N(CH3)2)F4": {"spin": "doublet", "other_spins_over_it_kJ_mol": {"quartet": {"ωB97M-V": 20.4, "PW6B95-D3(BJ)": 18.1, "PBE0-D3(BJ)": 14.0, "r²SCAN-D4": 4.0}}, "reacting_bonds": ["Ru–N 1.77 Å, order 1.42"], "charges_e": ["Ru +0.84"], "dipole_D": 6.29, "symmetry_number": 2}, "Al(N(CH3)2)2F": {"spin": "singlet", "reacting_bonds": ["Al–F 1.66 Å, order 1.05"], "charges_e": ["Al +0.64"], "dipole_D": 2.02, "symmetry_number": 2}}, "reaction_enthalpy_at_298_K_kJ_mol": {"ωB97M-V": -256.7, "PW6B95-D3(BJ)": -260.4, "PBE0-D3(BJ)": -247.4, "r²SCAN-D4": -227.1, "range": "33.3 kJ/mol, 13% of their mean size", "signs": "agree"}, "of_which_zero_point_kJ_mol": 1.7, "reaction_entropy_at_298_K_J_mol_K": 13.5, "ωB97M-V_reaction_free_energy_at_1_bar_kJ_mol": {"100 °C": -261.4, "200 °C": -262.2, "300 °C": -262.9, "400 °C": -263.6}, "paths": [{"whole_spin": "doublet", "tries": 100, "path": "The lowest found, which DFT didn't confirm whole, so it has no rate. A lower one may exist.", "stages": [{"unchecked": "On the potential the free reactants can fall together into the products' complex with no barrier. DFT's check of that failed."}]}, {"whole_spin": "quartet", "tries": 256, "path": "The lowest found. A lower one may exist.", "stages": [{"no_saddle_in_DFT": "On the potential the free reactants can fall together into an intermediate with both the old and the new bonds with no barrier. ωB97X-D3(BJ) single points at 21 places on that approach, from -142 to -398 kJ/mol over those molecules in their lowest spins, rise by 30 kJ/mol, so there may be a barrier of up to about that, but a search from their top found no saddle of this reaction."}, {"saddle_between": "an intermediate with both the old and the new bonds and the products' complex, by descents in DFT", "imaginary_mode_cm-1": "141i", "enthalpy_over_the_free_reactants_at_298_K_kJ_mol": {"ωB97M-V": -381.5, "PW6B95-D3(BJ)": -388.6, "PBE0-D3(BJ)": -361.5, "r²SCAN-D4": -349.4, "range": "39.2 kJ/mol, 11% of their mean size", "signs": "agree"}, "of_which_zero_point_kJ_mol": 2.2, "entropy_at_298_K_J_mol_K": -190.6, "parting": ["Ru–F 2.64 Å, order 0.12", "Al–N 2.04 Å, order 0.59"], "forming": ["Ru–N 2.00 Å, order 0.74", "Al–F 1.71 Å, order 0.94"], "other_bonds_between_the_two": ["F–Al 1.80 Å, order 0.65"], "charge_on_the_first_reactants_atoms_e": -0.52, "spin_on_them": 1.96, "structure_Å": "Ru 0.00 0.00 0.00; F 0.01 -1.62 1.37; F 0.22 1.36 -1.26; F 0.04 1.21 1.38; F -1.53 -0.64 -0.85; F 0.87 -2.18 -1.21; Al 1.35 -2.37 0.43; C 2.48 0.07 1.61; H 2.58 1.16 1.62; H 3.47 -0.40 1.75; H 1.83 -0.23 2.45; N 1.93 -0.41 0.34; C 2.80 -0.02 -0.78; H 3.77 -0.52 -0.66; H 2.35 -0.33 -1.73; H 2.95 1.07 -0.79; C 0.82 -5.17 -0.32; H 1.07 -4.71 -1.29; H 1.63 -5.87 -0.02; H -0.10 -5.77 -0.44; N 0.62 -4.16 0.68; C 0.25 -4.67 1.98; H 1.03 -5.35 2.37; H 0.10 -3.84 2.69; H -0.69 -5.24 1.90; C 3.26 -3.36 2.38; H 3.21 -4.44 2.63; H 4.29 -3.02 2.62; H 2.58 -2.83 3.05; N 2.94 -3.10 1.00; C 3.82 -3.77 0.07; H 3.80 -4.87 0.18; H 4.87 -3.45 0.21; H 3.54 -3.53 -0.97"}], "lowest_complexes_found": [{"what": "the products' complex", "enthalpy_over_the_free_reactants_at_298_K_kJ_mol": {"ωB97M-V": -481.9, "PW6B95-D3(BJ)": -493.9, "PBE0-D3(BJ)": -461.0, "r²SCAN-D4": -440.7, "range": "53.2 kJ/mol, 11% of their mean size", "signs": "agree"}, "entropy_at_298_K_J_mol_K": -162.4, "parting": ["Ru–F 3.73 Å, order 0.00", "Al–N 3.33 Å, order 0.00"], "forming": ["Ru–N 1.85 Å, order 1.17", "Al–F 1.69 Å, order 1.00"], "other_bonds_between_the_two": ["F–Al 1.81 Å, order 0.61", "F–Al 1.89 Å, order 0.55"], "charge_on_the_first_reactants_atoms_e": -0.67, "spin_on_them": 1.4}, {"what": "an intermediate with both the old and the new bonds", "enthalpy_over_the_free_reactants_at_298_K_kJ_mol": {"ωB97M-V": -396.1, "PW6B95-D3(BJ)": -402.1, "PBE0-D3(BJ)": -373.4, "r²SCAN-D4": -357.0, "range": "45.1 kJ/mol, 12% of their mean size", "signs": "agree"}, "entropy_at_298_K_J_mol_K": -183.2, "parting": ["Ru–F 2.18 Å, order 0.31", "Al–N 2.01 Å, order 0.66"], "forming": ["Ru–N 2.02 Å, order 0.66", "Al–F 1.78 Å, order 0.70"], "other_bonds_between_the_two": ["F–Al 1.78 Å, order 0.70"], "charge_on_the_first_reactants_atoms_e": -0.52, "spin_on_them": 1.93}, {"what": "an intermediate that of the reacting bonds has only the old Al–N and the new Al–F, off the path that was found", "enthalpy_over_the_free_reactants_at_298_K_kJ_mol": {"ωB97M-V": -366.0, "PW6B95-D3(BJ)": -373.4, "PBE0-D3(BJ)": -335.0, "r²SCAN-D4": -310.4, "range": "63.0 kJ/mol, 18% of their mean size", "signs": "agree"}, "entropy_at_298_K_J_mol_K": -170.0, "parting": ["Ru–F 2.34 Å, order 0.24", "Al–N 2.04 Å, order 0.48"], "forming": ["Ru–N 4.11 Å, order 0.00", "Al–F 1.80 Å, order 0.73"], "other_bonds_between_the_two": ["F–Al 1.87 Å, order 0.50", "F–Al 1.93 Å, order 0.47"], "charge_on_the_first_reactants_atoms_e": -0.64, "spin_on_them": 2.97}]}], "rates": {"whole_spin": "quartet", "caution": "Some of these results are doubtful; see the notes after them.", "°C": [100, 200, 300, 400], "log10_rate_constant_cm3_per_molecule_and_s": {"ωB97M-V": [-9.6, -9.6, -9.5, -9.5], "PW6B95-D3(BJ)": [-9.6, -9.6, -9.5, -9.5], "PBE0-D3(BJ)": [-9.6, -9.6, -9.5, -9.5], "r²SCAN-D4": [-9.6, -9.6, -9.5, -9.5], "range": [0.0, 0.0, 0.0, 0.0]}, "ωB97M-V_log10_chance_per_collision": [0.0, 0.0, 0.0, 0.0], "ωB97M-V_limited_at_300_°C_by": "the reactants' meeting, so this is only a ceiling, and the need to line up can make the real rate far lower", "ωB97M-V_tunnelling_factor_at_the_highest_saddle": [1.0, 1.0, 1.0, 1.0], "notes_on_the_results": {"caution": ["The doublet path has no rate, and may lie lower."]}}, "doubts": ["Some of these results are doubtful; see the notes after them."], "notes_on_the_results": {"doubts": ["A complex mixes spins (⟨S²⟩ is 4.77 in ωB97M-V, for 3.75), so one determinant describes it poorly, and nothing was projected out.", "A stage of the quartet path has no saddle in DFT, and its rate takes that stage to be no bottleneck.", "The rate is the quartet path's, which the products in their lowest spins can reach only by a change of spin. That crossing wasn't calculated, and can make it far slower, unless they can first form in that spin at little cost.", "Its highest saddle lies below the free reactants in electronic energy, where transition-state theory overstates the rate.", "At 100 °C and 1 bar a complex's free energy in ωB97M-V is 159 kJ/mol under both the free reactants' and the products'. So once collisions have cooled it the pair can be held there, and the products may come far more slowly than this rate, which counts only free reactants.", "The doublet path has no rate, and may lie lower."]}, "run_times": ["search over shapes, conformers and spins, with the learned potential OrbMol-v2, 3 runs (6 to 20 atoms): 32 to 120 s each on 4 vCPUs (AMD EPYC, Intel Xeon).", "ωB97X-D3(BJ) relaxations and vibrations, and single points in four functionals, in PySCF, 2 runs (6 to 28 atoms): 1,302 to 4,537 s each on 16 vCPUs (AMD EPYC).", "search over shapes, conformers and spins, with the learned potential OrbMol-v2 (28 atoms): 123 s on 16 vCPUs (AMD EPYC).", "ωB97X-D3(BJ) relaxations and vibrations, and single points in four functionals, in PySCF, 2 runs (14 to 20 atoms): 693 to 1,966 s each on 8 vCPUs (AMD EPYC).", "search for a reaction's path, with the learned potential OrbMol-v2, 3 runs (34 atoms): 977 to 3,018 s each on 16 vCPUs (AMD EPYC, Intel Xeon).", "single points along a path in PySCF, with no result as it passed its time limit: 60,004 s on 32 vCPUs (Intel Xeon).", "single points along a path in PySCF, with no result as it passed its time limit: 60,004 s on 60 vCPUs (AMD EPYC).", "ωB97X-D3(BJ) single points along a path, and a saddle search from its top, in PySCF (34 atoms): 48,282 s on 32 vCPUs (AMD EPYC).", "a repeat in ωB97X-V in PySCF, with no result as it passed its time limit: 60,004 s on 32 vCPUs (AMD EPYC).", "a repeat in ωB97X-V in PySCF, with no result as it passed its time limit: 60,004 s on 60 vCPUs (AMD EPYC).", "ωB97X-D3(BJ) saddle search and vibrations, and single points in four functionals, in PySCF (34 atoms): 31,041 s on 32 vCPUs (Intel Xeon).", "ωB97X-D3(BJ) relaxation of a complex, its vibrations, and single points in four functionals, in PySCF, 3 runs (34 atoms): 9,608 to 20,899 s each on 32 vCPUs (AMD EPYC, Intel Xeon)."]}